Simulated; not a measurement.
{"material": "I4₁/amd Sn(100) on Pmc2₁ ScAlN₂(100) [wurtzite (11-20)]", "family": "metals on semiconductors and insulators", "design": {"substrate": "ScAlN2", "film": "Sn", "fit": 1}, "method": "One abrupt interface between two stoichiometric slabs in vacuum, at 0 K, with the film strained to the substrate. Indices are on the axes of each space group's standard setting. Each crystal was relaxed beforehand in r²SCAN+rVV10 in VASP. The learned potential PET-MAD ranked its faces and endings, and with D3 chose the arrangement, and but for magnetic metals and some other magnets set the film's thinning and inner displacements and each slab's far face, which DFT holds as they are. r²SCAN+rVV10 in our DFT code (PAW, 480 eV, dipole correction) relaxed up to 6 Å on each side of the interface, and the same atoms of each slab alone, for up to three pairs of endings. The values are those of the pair with the highest work of separation less the cost of its two cuts, which is the potential's less what the bare slabs gain in DFT. Band edges are those of the unstrained bulk crystals in HSE06, plus any spin–orbit shift from r²SCAN in VASP, lined up by the atoms' potentials in each slab's middle, and followed to the interface along any field there.", "check_against_measurements": {"summary": "The barriers were compared with published measurements on 249 pairs, whatever face was measured and with a pair's two barriers related by its measured gap, and were 0.45 eV off for electrons and 0.53 for holes (root mean square), with the largest misses on wide gaps. Their differences between two substrates under one metal beat predicting none, though for electrons only narrowly without the gaps of over 5 eV, but those between two metals on one substrate didn't: they were 0.44 eV off against 0.38, though 70% of those measured at 0.2 eV or more had the right sign. The works were compared with those of 62 pairs, mostly from liquid drops on ceramics or glass and then raised by 28% (the median by which the solid metals' calculated surface energies exceed their liquids' measured surface tensions), and were 0.76 J/m² too high on average, most of all on nitrides, SiC and diamond, and their differences were worse than predicting none (1.04 against 0.54 J/m²). The dipole is unchecked. Where two metals' barriers were calculated to differ by 0.65 eV or more, the measured difference was typically a third of that, so a ranking of metals is the calculation's, and may not hold in real contacts. The 25 electron barriers that were calculated at 0.6 eV or less, with 1.5 eV or more for holes, were 0.5 eV too low on average. About a fifth of the library was added after this comparison: most of its magnets, ordered alloys and semimetals, every crystal of over 24 atoms, and those with Pr, Nd or a noble gas. Eleven electron barriers with those metals, seven of them Cr's, were then 0.77 eV off, or 0.43 without Cr on BN, which was 2.2 eV too low. Three more were stopped unfinished.", "properties": {"electron barrier": {"bar": "missed, with an error in a change of substrate of 0.63 eV, against a bar of 0.40 and 1.31 for predicting no change", "least_change_taken_as_resolved": "0.65 eV"}, "hole barrier": {"bar": "missed, with an error in a change of substrate of 0.80 eV, against a bar of 0.40 and 1.71 for predicting no change", "least_change_taken_as_resolved": "0.8 eV"}}, "failed": {"a barrier's change between two metals on one substrate": "an error of 0.44 eV, against a bar of 0.40 and 0.38 for predicting no change", "work of separation": "an error in a change of 1.04 J/m², against a bar of 0.45 and 0.54 for predicting no change"}}, "known_limit": "Against measurements of liquid metals on crystals with a gap, this method's works of separation did worse than predicting no change. They are those of ideal, clean faces, and can be many times the measured ones, above all on diamond, SiC and nitrides.", "warnings": ["Under this face, ScAlN₂'s ordered cell has planes with unlike shares of Sc and Al, where a random alloy's are alike. So its bare levels and the values belong to this ordering and ending, and needn't be the alloy's.", "ScAlN₂ is a small ordered cell, which stands for a crystal whose mixed atoms are usually disordered. Its gap and band edges may differ from a random one's by a few tenths of an eV.", "Nothing tests how far the two crystals would react in time, or whether this interface could be grown. Other faces, endings or oxygen contents can give very different values."], "caution": "Some of these results are doubtful; see the notes after them.", "substrate": {"formula": "ScAlN2", "space_group": "Pmc2_1", "lattice_lengths_A": [3.322, 5.916, 4.934], "face": "(100)", "cells_in_the_ending": 1, "outer_planes_before_relaxing": "Sc₂N₂, Al₂N₂ at 1.7 Å", "on_the_relaxed_bare_face": "each element's outermost atom lies at a depth of 0.0 Å for Sc, 0.1 Å for N and 1.7 Å for Al", "hse06_gap_eV": 4.21, "r2scan_rvv10_gap_without_spin_orbit_coupling_eV": 3.37, "spin_orbit_coupling_included": false, "bare_ionisation_energy_eV": 3.92, "bare_electron_affinity_eV": -0.28}, "film": {"formula": "Sn", "space_group": "I4_1/amd", "lattice_lengths_A": [5.836, 5.836, 3.185], "face": "(100)", "cells_in_the_ending": 1, "outer_planes_before_relaxing": "Sn₂, Sn₂ at 2.9 Å", "note": "The lattice lengths are the unstrained crystal's, and the bare levels the strained film's.", "bare_work_function_eV": 4.13}, "fit": "3 cells of Sn(100) on 2 of ScAlN₂(100), with [010] along [010], in 58.4 Å² and 120 atoms; the film is strained by +3.3% and +1.4% in the plane and −3.0% along its normal", "values": {"electron_barrier_eV": 2.33, "hole_barrier_eV": 1.88, "work_of_separation_J_per_m2": 1.14, "shortest_distance_across_A": 2.19, "interface_dipole_eV": 2.09}, "standard_errors": {}, "definitions": {"electron_barrier_eV": "The substrate's conduction edge less the Fermi level.", "hole_barrier_eV": "The Fermi level less the substrate's valence edge.", "work_of_separation_J_per_m2": "The energy to part the interface into two relaxed slabs, with the film still strained.", "shortest_distance_across_A": "The shortest distance between an atom of the substrate and one of the film.", "interface_dipole_eV": "How far joining raises the film's levels against the substrate's, from where a common vacuum level puts them."}, "search": ["the learned potential PET-MAD, with D3's dispersion, relaxed 32 placings of 2 pairs of endings, and has a work of separation of 1.14 J/m² for this one", "ScAlN₂ ends, before relaxing and in one cell of its face, in Sc₂N₂, Al₂N₂ at 1.7 Å", "Sn ends, before relaxing and in one cell of its face, in Sn₂, Sn₂ at 2.9 Å", "ScAlN₂'s indices are on its ordered cell's axes, and its (100) is the (11-20) face of its parent wurtzite"], "other_endings": ["in the same DFT with ScAlN₂ ending in Al₂N₂, Sc₂N₂ at 1.7 Å, which ranks 0.20 J/m² behind: electron barrier 1.36 eV, hole barrier 2.85 eV, dipole +0.15 eV and work of separation 0.95 J/m², with a bare ionisation energy of 6.83 eV for ScAlN₂ and Sn–N nearest across (its joined cell's furthest atom, of Sn, moved 0.46 Å; less sure, for a field in a slab and a slab that may have changed form)"], "bonding": "shortest distance across 2.19 Å (Sn–N, the film's atom first); contacts within 1.17 times their covalent radii and 0.7 Å of both atoms' shortest: Sn–N 3.4 per nm² at 2.19–2.21 Å, Sn–Sc 6.9 per nm² at 3.03–3.10 Å", "structure": {"cell_A": [[0.0, 5.916, 0.0], [-9.868, 0.0, 0.0], [0.0, 0.0, 43.2]], "symbols": "Al Al N N Sc Sc N N Al Al N N Sc Sc N N Al Al N N Sc Sc N N Al Al N N Sc Sc N N Al Al N N Sc Sc N N Al Al N N Sc Sc N N Al Al N N Sc Sc N N Al Al N N Sc Sc N N Al Al N N Sc Sc N N Al Al N N Sc Sc N N Al Al N N Sc Sc N N Al Al N N Sc Sc N N Sn Sn Sn Sn Sn Sn Sn Sn Sn Sn Sn Sn Sn Sn Sn Sn Sn Sn Sn Sn Sn Sn Sn Sn", "substrate_atoms": 96, "positions_from_the_learned_potential_A": [[-2.3, 3.69, 7.24], [-4.77, 2.23, 7.24], [-0.55, 3.84, 6.93], [-3.02, 2.08, 6.93], [-0.01, 4.91, 8.55], [-2.48, 1.0, 8.55], [-2.8, 4.82, 8.64], [-0.34, 1.1, 8.64], [-2.38, 3.89, 10.29], [-4.85, 2.03, 10.29], [-0.5, 3.8, 10.24], [-2.96, 2.11, 10.24], [-0.0, 4.88, 11.92], [-2.47, 1.04, 11.92], [-2.77, 4.83, 11.92], [-0.31, 1.09, 11.92], [-2.38, 3.9, 13.58], [-4.84, 2.01, 13.58], [-0.5, 3.78, 13.58], [-2.96, 2.13, 13.58], [-0.0, 4.88, 15.24], [-2.47, 1.04, 15.24], [-2.77, 4.83, 15.24], [-0.31, 1.09, 15.24], [-2.38, 3.9, 16.9], [-4.84, 2.01, 16.9], [-0.5, 3.78, 16.9], [-2.96, 2.13, 16.9], [-0.0, 4.88, 18.56], [-2.47, 1.04, 18.56], [-2.77, 4.83, 18.56], [-0.31, 1.09, 18.56], [-2.38, 3.9, 20.22], [-4.84, 2.01, 20.22], [-0.5, 3.78, 20.22], [-2.96, 2.13, 20.22], [-9.83, 4.87, 21.87], [-2.44, 1.02, 21.86], [-2.81, 4.84, 21.82], [-0.27, 1.08, 21.9], [-2.37, 3.91, 23.43], [-4.87, 1.97, 23.42], [-0.48, 3.81, 23.55], [-3.0, 2.15, 23.49], [-0.35, 4.96, 25.23], [-2.79, 1.06, 25.19], [-2.69, 4.94, 24.97], [-0.57, 1.12, 25.15], [-7.23, 3.69, 7.24], [-9.7, 2.23, 7.24], [-5.48, 3.84, 6.93], [-7.95, 2.08, 6.93], [-4.95, 4.91, 8.55], [-7.41, 1.0, 8.55], [-7.74, 4.82, 8.64], [-5.27, 1.1, 8.64], [-7.31, 3.89, 10.29], [-9.78, 2.03, 10.29], [-5.43, 3.8, 10.24], [-7.9, 2.11, 10.24], [-4.94, 4.88, 11.92], [-7.4, 1.04, 11.92], [-7.71, 4.83, 11.92], [-5.24, 1.09, 11.92], [-7.31, 3.9, 13.58], [-9.78, 2.01, 13.58], [-5.43, 3.78, 13.58], [-7.9, 2.13, 13.58], [-4.94, 4.88, 15.24], [-7.4, 1.04, 15.24], [-7.71, 4.83, 15.24], [-5.24, 1.09, 15.24], [-7.31, 3.9, 16.9], [-9.78, 2.01, 16.9], [-5.43, 3.78, 16.9], [-7.9, 2.13, 16.9], [-4.94, 4.88, 18.56], [-7.4, 1.04, 18.56], [-7.71, 4.83, 18.56], [-5.24, 1.09, 18.56], [-7.31, 3.9, 20.22], [-9.78, 2.01, 20.22], [-5.43, 3.78, 20.22], [-7.9, 2.13, 20.22], [-4.99, 4.88, 21.91], [-7.45, 1.05, 21.91], [-7.69, 4.82, 21.91], [-5.3, 1.07, 21.81], [-7.35, 3.89, 23.6], [-9.8, 2.02, 23.59], [-5.47, 3.74, 23.62], [-7.91, 2.09, 23.68], [-4.73, 4.75, 25.24], [-7.16, 0.99, 25.25], [-7.88, 4.93, 25.15], [-5.14, 0.82, 24.91], [-8.97, 4.59, 36.27], [-5.6, 1.63, 36.27], [-7.13, 1.62, 33.61], [-7.43, 4.58, 33.61], [-8.83, 4.58, 30.78], [-5.58, 1.62, 30.78], [-7.38, 1.53, 28.24], [-7.49, 4.42, 27.24], [-2.39, 4.59, 36.27], [-8.89, 1.63, 36.27], [-0.55, 1.62, 33.61], [-0.85, 4.58, 33.61], [-2.38, 4.58, 30.79], [-9.01, 1.62, 30.78], [-0.45, 1.64, 27.24], [-0.62, 4.58, 28.26], [-5.68, 4.59, 36.27], [-2.31, 1.63, 36.27], [-3.84, 1.62, 33.61], [-4.14, 4.58, 33.61], [-5.74, 4.57, 30.83], [-2.27, 1.62, 30.78], [-3.53, 1.68, 28.14], [-4.41, 4.61, 28.27]], "relaxed_positions_A": [[-2.3, 3.69, 7.24], [-4.77, 2.23, 7.24], [-0.55, 3.84, 6.93], [-3.02, 2.08, 6.93], [-0.01, 4.91, 8.55], [-2.48, 1.0, 8.55], [-2.8, 4.82, 8.64], [-0.34, 1.1, 8.64], [-2.38, 3.89, 10.29], [-4.85, 2.03, 10.29], [-0.5, 3.8, 10.24], [-2.96, 2.11, 10.24], [-0.0, 4.88, 11.92], [-2.47, 1.04, 11.92], [-2.77, 4.83, 11.92], [-0.31, 1.09, 11.92], [-2.38, 3.9, 13.58], [-4.84, 2.01, 13.58], [-0.5, 3.78, 13.58], [-2.96, 2.13, 13.58], [-0.0, 4.88, 15.24], [-2.47, 1.04, 15.24], [-2.77, 4.83, 15.24], [-0.31, 1.09, 15.24], [-2.38, 3.9, 16.9], [-4.84, 2.01, 16.9], [-0.5, 3.78, 16.9], [-2.96, 2.13, 16.9], [-0.0, 4.88, 18.56], [-2.47, 1.04, 18.56], [-2.77, 4.83, 18.56], [-0.31, 1.09, 18.56], [-2.38, 3.9, 20.22], [-4.84, 2.01, 20.22], [-0.5, 3.78, 20.22], [-2.96, 2.13, 20.22], [-9.84, 4.88, 21.88], [-2.46, 1.03, 21.88], [-2.82, 4.84, 21.81], [-0.29, 1.09, 21.9], [-2.38, 3.93, 23.42], [-4.88, 1.99, 23.43], [-0.49, 3.81, 23.54], [-3.0, 2.17, 23.49], [-0.34, 4.98, 25.23], [-2.77, 1.08, 25.2], [-2.7, 4.98, 24.94], [-0.57, 1.13, 25.16], [-7.23, 3.69, 7.24], [-9.7, 2.23, 7.24], [-5.48, 3.84, 6.93], [-7.95, 2.08, 6.93], [-4.95, 4.91, 8.55], [-7.41, 1.0, 8.55], [-7.74, 4.82, 8.64], [-5.27, 1.1, 8.64], [-7.31, 3.89, 10.29], [-9.78, 2.03, 10.29], [-5.43, 3.8, 10.24], [-7.9, 2.11, 10.24], [-4.94, 4.88, 11.92], [-7.4, 1.04, 11.92], [-7.71, 4.83, 11.92], [-5.24, 1.09, 11.92], [-7.31, 3.9, 13.58], [-9.78, 2.01, 13.58], [-5.43, 3.78, 13.58], [-7.9, 2.13, 13.58], [-4.94, 4.88, 15.24], [-7.4, 1.04, 15.24], [-7.71, 4.83, 15.24], [-5.24, 1.09, 15.24], [-7.31, 3.9, 16.9], [-9.78, 2.01, 16.9], [-5.43, 3.78, 16.9], [-7.9, 2.13, 16.9], [-4.94, 4.88, 18.56], [-7.4, 1.04, 18.56], [-7.71, 4.83, 18.56], [-5.24, 1.09, 18.56], [-7.31, 3.9, 20.22], [-9.78, 2.01, 20.22], [-5.43, 3.78, 20.22], [-7.9, 2.13, 20.22], [-5.0, 4.88, 21.92], [-7.45, 1.05, 21.91], [-7.7, 4.83, 21.9], [-5.3, 1.08, 21.81], [-7.36, 3.91, 23.59], [-9.8, 2.03, 23.59], [-5.48, 3.75, 23.62], [-7.92, 2.1, 23.67], [-4.75, 4.78, 25.23], [-7.2, 0.99, 25.24], [-7.9, 4.94, 25.13], [-5.16, 0.84, 24.91], [-8.93, 4.55, 36.26], [-5.57, 1.59, 36.26], [-7.1, 1.58, 33.6], [-7.39, 4.53, 33.6], [-8.74, 4.55, 30.7], [-5.48, 1.59, 30.55], [-7.41, 1.49, 28.22], [-7.44, 4.42, 27.23], [-2.35, 4.55, 36.26], [-8.86, 1.59, 36.26], [-0.52, 1.58, 33.6], [-0.82, 4.53, 33.6], [-2.37, 4.54, 30.61], [-9.01, 1.58, 30.73], [-0.48, 1.65, 27.28], [-0.52, 4.6, 28.23], [-5.64, 4.55, 36.26], [-2.28, 1.59, 36.26], [-3.81, 1.58, 33.6], [-4.1, 4.53, 33.6], [-5.69, 4.55, 30.84], [-2.21, 1.58, 30.82], [-3.53, 1.62, 28.16], [-4.33, 4.54, 28.25]], "largest_force_eV_per_A": 0.076}, "notes_on_the_results": {"warnings": ["Alone, the slab of ScAlN₂ has states deep in its gap, as a face that isn't fully reconstructed does. Its bare levels, the dipole and the work may therefore be far from a real surface's, and so may the line-up where the crystals hardly bond.", "In the joined cell, through much of the slab of Sn, some distances between neighbours have changed by about 0.4 Å beyond any strain, so it may no longer have the structure that is named."]}, "run_times": ["structure search with the learned potential PET-MAD and D3 (120 atoms): 278 s on 16 vCPUs (AMD EPYC).", "r²SCAN+rVV10 potentials and edges of a bulk crystal in our DFT code (8 atoms): 4 s on 16 vCPUs (AMD EPYC).", "HSE06 band edges of a bulk crystal in our DFT code (8 atoms): 5 s on 16 vCPUs (AMD EPYC).", "r²SCAN+rVV10 relaxation of a slab in our DFT code, 5 runs (24 to 120 atoms): 37 to 199 s each on 16 vCPUs (AMD EPYC).", "r²SCAN+rVV10 single point of a slab in our DFT code, 5 runs (24 to 120 atoms): 30 to 197 s each on 16 vCPUs (AMD EPYC)."]}